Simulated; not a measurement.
{"formula": "Y2(SO4)3", "space_group": "C2/c", "property": "Bader charges", "method": {"name": "r²SCAN, with Bader's analysis of the density", "program": "our DFT code", "known_error": "In our tests on over 100 crystals, our DFT code's and VASP's mean charges of an element differed by 0.01 e in the median, and by about 0.3 e at most, in perchlorates, where our DFT code's match a calculation with all the electrons."}, "notes": ["A Bader charge is not an oxidation state: in a salt it's usually smaller, and in an alloy it also counts how the atoms share the space.", "Our own script averages the atoms' charges, and gives any maximum of the density on a bond between two like atoms of a non-metal or metalloid to those atoms.", "The remaining notes are on the crystal's structure and ground state.", "The gap in r²SCAN is typically 20 to 30% too narrow, by our tests."], "values": {"mean_charges_e": {"Y": 2.4, "S": 4.14, "O": -1.43}, "mean_basin_volumes_Å3": {"Y": 12.2, "S": 3.4, "O": 15.1}}, "structure": {"cell": {"a": 21.26, "b": 6.555, "c": 6.863, "beta": 110.02}, "sites": [["Y", "8f", 0.1338, 0.153, 0.1144], ["S", "4e", 0, 0.1592, 0.25], ["S", "8f", 0.1814, 0.3107, 0.6666], ["O", "8f", 0.0376, 0.2866, 0.1516], ["O", "8f", 0.0488, 0.0257, 0.4016], ["O", "8f", 0.1458, 0.4964, 0.1062], ["O", "8f", 0.149, 0.1821, 0.7872], ["O", "8f", 0.1751, 0.1855, 0.481], ["O", "8f", 0.2488, 0.1547, 0.2079]], "relaxed_in": "r²SCAN", "starting_structure": "a guess, made by putting other elements into another crystal's structure, and relaxing or resizing it with learned potentials"}, "ground_state": {"method": "r²SCAN", "program": "our DFT code", "energy_above_hull_meV_per_atom": 0, "magnetic_order": "none"}, "notes_on_the_results": {"notes": ["The basins leave out 4% of the cell, where the density is under 0.001 electrons per bohr³."]}, "run_times": {"this_property": ["Our DFT code, r²SCAN single point with Bader charges (34 atoms, 96 k-points): 36 s on 16 vCPUs (Intel Xeon)."]}}